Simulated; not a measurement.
{"material": "R3m MoS₂(0001) on P-4m2 AlInAs₂(112) [zincblende (110)]", "family": "junctions of semiconductors and insulators", "design": {"substrate": "AlInAs2", "film": "MoS2 R3m", "fit": 1}, "method": "One abrupt interface between two stoichiometric slabs in vacuum, at 0 K, with the film strained to the substrate. Indices are on the axes of each space group's standard setting. Each crystal was relaxed beforehand in r²SCAN+rVV10 in VASP. The learned potential PET-MAD ranked its faces and endings, and with D3 chose the arrangement, and but for magnetic metals and some other magnets set the film's thinning and inner displacements and each slab's far face, which DFT holds as they are. r²SCAN+rVV10 in our DFT code (PAW, 480 eV, dipole correction) relaxed up to 6 Å on each side of the interface, and the same atoms of each slab alone, for up to three pairs of endings. The values are those of the pair with the highest work of separation less the cost of its two cuts, which is the potential's less what the bare slabs gain in DFT. Band edges are those of the unstrained bulk crystals in HSE06, plus any spin–orbit shift from r²SCAN in VASP, lined up by the atoms' potentials in each slab's middle, and followed to the interface along any field there.", "check_against_measurements": {"summary": "The valence offsets were compared with published measurements on 103 pairs, whatever face was measured, and the conduction offsets on 40, many of them derived from measured gaps. They were 0.91 and 0.93 eV off (root mean square). Half of the valence offsets were within 0.38 eV, but 19 missed by over 1 eV, and the worst by 3.9 eV. Sorted afterwards, those with a face that is said to be made neutral by a partly filled plane, or with a warning of a field, did no better than predicting no change, and those with a gap of over 6 eV were about 1.2 eV off. The work and the dipole are unchecked. About a fifth of the library was added after this comparison: most of its magnets, ordered alloys and semimetals, every crystal of over 24 atoms, and those with Pr, Nd or a noble gas.", "properties": {"valence offset": {"bar": "missed, with a mean error in a change of 0.92 eV, against a bar of 0.35 and 1.76 for predicting no change", "least_change_taken_as_resolved": "0.95 eV"}, "conduction offset": {"bar": "missed, with a mean error in a change of 0.70 eV, against a bar of 0.35 and 1.42 for predicting no change", "least_change_taken_as_resolved": "0.95 eV"}}}, "known_limit": "Our DFT code often warns that a k-mesh, which is shifted off Γ, lacks the crystal's symmetry. For 107 bulk crystals with that warning, the HSE06 gaps were within 0.1 eV of VASP's. Its effect on the slabs is untested.", "warnings": ["AlInAs₂ is a small ordered cell, which stands for a crystal whose mixed atoms are usually disordered. Its gap and band edges may differ from a random one's by a few tenths of an eV.", "Nothing tests how far the two crystals would react in time, or whether this interface could be grown. Other faces, endings or oxygen contents can give very different values."], "substrate": {"formula": "AlInAs2", "space_group": "P-4m2", "lattice_lengths_A": [4.14, 4.14, 5.898], "face": "(112)", "cells_in_the_ending": 1, "outer_planes_before_relaxing": "AlInAs₂, AlInAs₂ at 2.2 Å", "on_the_relaxed_bare_face": "each element's outermost atom lies at a depth of 0.0 Å for As, 0.7 Å for In and 0.8 Å for Al", "hse06_gap_eV": 1.4, "r2scan_rvv10_gap_without_spin_orbit_coupling_eV": 1.22, "spin_orbit_coupling_included": true, "bare_ionisation_energy_eV": 5.35, "bare_electron_affinity_eV": 3.95}, "film": {"formula": "MoS2", "space_group": "R3m", "lattice_lengths_A": [3.178, 3.178, 18.608], "face": "(0001)", "cells_in_the_ending": 1, "outer_planes_before_relaxing": "S, Mo at 1.6 Å", "on_the_relaxed_bare_face": "each element's outermost atom lies at a depth of 0.0 Å for S and 1.6 Å for Mo", "note": "The lattice lengths are the unstrained crystal's, and the bare levels the strained film's.", "hse06_gap_eV": 1.41, "r2scan_rvv10_gap_without_spin_orbit_coupling_eV": 1.02, "spin_orbit_coupling_included": true, "bare_ionisation_energy_eV": 5.76, "bare_electron_affinity_eV": 4.35}, "fit": "11 cells of MoS₂(0001) on 2 of AlInAs₂(112), with [41-50] along [11-1], in 97.3 Å² and 220 atoms; the film is strained by +3.8% and −2.5% in the plane and +0.2% along its normal", "values": {"valence_offset_eV": -0.27, "conduction_offset_eV": -0.26, "work_of_separation_J_per_m2": 0.25, "shortest_distance_across_A": 3.31, "interface_dipole_eV": 0.13, "alignment": "staggered (type II), with the lower conduction edge in MoS₂ and the higher valence edge in AlInAs₂"}, "standard_errors": {}, "definitions": {"valence_offset_eV": "The film's valence edge less the substrate's.", "conduction_offset_eV": "The film's conduction edge less the substrate's.", "work_of_separation_J_per_m2": "The energy to part the interface into two relaxed slabs, with the film still strained.", "shortest_distance_across_A": "The shortest distance between an atom of the substrate and one of the film.", "interface_dipole_eV": "How far joining raises the film's levels against the substrate's, from where a common vacuum level puts them."}, "search": ["the learned potential PET-MAD, with D3's dispersion, relaxed 32 placings, and has a work of separation of 0.25 J/m² for this one", "AlInAs₂ ends, before relaxing and in one cell of its face, in AlInAs₂, AlInAs₂ at 2.2 Å", "MoS₂ ends, before relaxing and in one cell of its face, in S, Mo at 1.6 Å", "AlInAs₂'s indices are on its ordered cell's axes, and its (112) is the (110) face of its parent zincblende"], "other_endings": [], "bonding": "shortest distance across 3.31 Å (S–As, the film's atom first); contacts within 1.17 times their covalent radii and 0.7 Å of both atoms' shortest: none", "structure": {"cell_A": [[0.0, 8.311, 0.0], [-11.709, 0.0, 0.0], [0.0, 0.0, 60.48]], "symbols": "As In Al As As In Al As As In Al As As In Al As As In Al As As In Al As As In Al As As In Al As As In Al As As In Al As As In Al As As In Al As As In Al As As In Al As As In Al As As In Al As As In Al As As In Al As As In Al As As In Al As As In Al As As In Al As S Mo S S Mo S S Mo S S Mo S S Mo S S Mo S S Mo S S Mo S S Mo S S Mo S S Mo S S Mo S S Mo S S Mo S S Mo S S Mo S S Mo S S Mo S S Mo S S Mo S S Mo S S Mo S S Mo S S Mo S S Mo S S Mo S S Mo S S Mo S S Mo S S Mo S S Mo S S Mo S S Mo S S Mo S S Mo S S Mo S S Mo S S Mo S S Mo S S Mo S S Mo S S Mo S S Mo S S Mo S", "substrate_atoms": 88, "positions_from_the_learned_potential_A": [[-1.55, 1.82, 7.24], [-6.28, 4.05, 8.0], [-0.43, 8.14, 8.04], [-1.75, 6.2, 7.41], [-4.4, 8.08, 9.56], [-2.91, 1.93, 9.51], [-2.93, 6.1, 9.57], [-4.37, 4.1, 9.75], [-1.48, 6.02, 11.6], [-5.88, 8.2, 11.74], [-5.87, 4.03, 11.73], [-1.5, 2.05, 11.77], [-4.39, 3.96, 13.7], [-2.93, 6.12, 13.78], [-2.93, 1.97, 13.78], [-4.39, 8.29, 13.87], [-1.46, 1.9, 15.77], [-0.0, 4.06, 15.86], [-5.85, 8.22, 15.86], [-1.46, 6.23, 15.95], [-4.39, 8.14, 17.85], [-2.93, 2.0, 17.94], [-2.93, 6.16, 17.94], [-4.39, 4.17, 18.03], [-1.46, 6.08, 19.93], [-5.85, 8.25, 20.02], [-0.0, 4.09, 20.02], [-1.46, 2.11, 20.11], [-4.39, 4.02, 22.01], [-2.93, 6.19, 22.09], [-2.93, 2.03, 22.09], [-4.39, 0.04, 22.18], [-1.51, 1.94, 24.11], [-5.86, 4.11, 24.16], [-5.85, 8.29, 24.16], [-1.48, 6.29, 24.27], [-4.38, 8.2, 26.16], [-2.9, 2.06, 26.38], [-2.92, 6.21, 26.31], [-4.39, 4.23, 26.34], [-1.72, 6.12, 28.46], [-6.28, 8.21, 27.94], [-6.28, 4.14, 27.87], [-1.51, 2.22, 28.62], [-7.4, 1.82, 7.24], [-0.42, 4.05, 8.0], [-6.29, 8.14, 8.04], [-7.6, 6.2, 7.41], [-10.25, 8.08, 9.56], [-8.76, 1.93, 9.51], [-8.78, 6.1, 9.57], [-10.23, 4.1, 9.75], [-7.33, 6.02, 11.6], [-0.02, 8.2, 11.74], [-0.01, 4.03, 11.73], [-7.36, 2.05, 11.77], [-10.25, 3.96, 13.7], [-8.78, 6.12, 13.78], [-8.78, 1.97, 13.78], [-10.25, 8.29, 13.87], [-7.32, 1.9, 15.77], [-5.85, 4.06, 15.86], [0.0, 8.22, 15.86], [-7.32, 6.23, 15.95], [-10.25, 8.14, 17.85], [-8.78, 2.0, 17.94], [-8.78, 6.16, 17.94], [-10.25, 4.17, 18.03], [-7.32, 6.08, 19.93], [0.0, 8.25, 20.02], [-5.85, 4.09, 20.02], [-7.32, 2.11, 20.11], [-10.25, 4.02, 22.01], [-8.78, 6.19, 22.09], [-8.78, 2.03, 22.09], [-10.25, 0.04, 22.18], [-7.34, 1.95, 24.1], [-0.03, 4.1, 24.14], [-0.02, 8.28, 24.15], [-7.32, 6.3, 24.26], [-10.23, 8.2, 26.13], [-8.75, 2.05, 26.34], [-8.78, 6.2, 26.27], [-10.23, 4.22, 26.29], [-7.65, 6.06, 28.44], [-0.39, 8.29, 27.94], [-0.38, 4.21, 27.84], [-7.42, 2.13, 28.61], [-10.39, 5.32, 53.24], [-10.74, 7.09, 51.69], [-10.39, 5.32, 50.15], [-8.61, 4.88, 47.12], [-8.96, 6.66, 45.57], [-8.61, 4.88, 44.02], [-8.96, 6.64, 40.9], [-10.38, 5.4, 39.35], [-8.96, 6.64, 37.8], [-10.38, 5.45, 34.77], [-10.72, 7.22, 33.21], [-10.36, 5.44, 31.66], [-0.81, 7.58, 53.24], [-1.16, 1.05, 51.69], [-0.81, 7.58, 50.15], [-10.74, 7.14, 47.12], [-11.09, 0.61, 45.57], [-10.74, 7.14, 44.02], [-11.09, 0.6, 40.9], [-0.8, 7.66, 39.35], [-11.09, 0.59, 37.8], [-0.79, 7.71, 34.76], [-1.14, 1.18, 33.22], [-0.78, 7.71, 31.66], [-11.45, 2.29, 53.24], [-0.1, 4.07, 51.69], [-11.46, 2.29, 50.15], [-9.67, 1.85, 47.12], [-10.02, 3.63, 45.57], [-9.67, 1.85, 44.02], [-10.03, 3.62, 40.9], [-11.44, 2.37, 39.35], [-10.03, 3.62, 37.8], [-11.43, 2.42, 34.77], [-0.07, 4.2, 33.22], [-11.42, 2.42, 31.67], [-4.0, 6.83, 53.24], [-4.35, 0.3, 51.69], [-4.0, 6.83, 50.15], [-2.22, 6.39, 47.12], [-2.57, 8.17, 45.57], [-2.22, 6.39, 44.02], [-2.57, 8.15, 40.9], [-3.99, 6.91, 39.35], [-2.58, 8.15, 37.8], [-3.97, 6.95, 34.78], [-4.33, 0.41, 33.23], [-3.98, 6.95, 31.67], [-2.94, 1.54, 53.24], [-3.29, 3.32, 51.69], [-2.94, 1.54, 50.15], [-1.16, 1.1, 47.12], [-1.51, 2.88, 45.57], [-1.16, 1.1, 44.02], [-1.51, 2.86, 40.9], [-2.93, 1.62, 39.35], [-1.51, 2.86, 37.8], [-2.91, 1.66, 34.78], [-3.27, 3.44, 33.22], [-2.93, 1.65, 31.68], [-1.87, 4.56, 53.24], [-2.23, 6.34, 51.69], [-1.87, 4.56, 50.15], [-0.09, 4.12, 47.12], [-0.44, 5.9, 45.57], [-0.09, 4.12, 44.02], [-0.45, 5.88, 40.9], [-1.86, 4.64, 39.35], [-0.45, 5.88, 37.8], [-1.85, 4.69, 34.77], [-2.2, 6.46, 33.21], [-1.85, 4.67, 31.67], [-7.2, 6.07, 53.24], [-7.55, 7.85, 51.69], [-7.2, 6.07, 50.15], [-5.41, 5.63, 47.12], [-5.76, 7.41, 45.57], [-5.41, 5.63, 44.02], [-5.77, 7.39, 40.9], [-7.18, 6.15, 39.35], [-5.77, 7.39, 37.8], [-7.17, 6.2, 34.79], [-7.52, 7.98, 33.23], [-7.16, 6.2, 31.71], [-6.13, 0.78, 53.24], [-6.48, 2.56, 51.69], [-6.13, 0.78, 50.15], [-4.35, 0.34, 47.12], [-4.7, 2.12, 45.57], [-4.35, 0.34, 44.02], [-4.7, 2.11, 40.9], [-6.12, 0.86, 39.35], [-4.7, 2.1, 37.8], [-6.11, 0.91, 34.78], [-6.46, 2.69, 33.22], [-6.1, 0.9, 31.68], [-5.07, 3.8, 53.24], [-5.42, 5.58, 51.69], [-5.07, 3.81, 50.15], [-3.28, 3.37, 47.12], [-3.64, 5.14, 45.57], [-3.29, 3.36, 44.02], [-3.64, 5.13, 40.9], [-5.05, 3.88, 39.35], [-3.64, 5.13, 37.8], [-5.04, 3.93, 34.77], [-5.39, 5.71, 33.23], [-5.05, 3.93, 31.67], [-9.32, 0.03, 53.24], [-9.68, 1.81, 51.69], [-9.33, 0.03, 50.15], [-7.54, 7.9, 47.12], [-7.89, 1.37, 45.57], [-7.54, 7.9, 44.02], [-7.9, 1.35, 40.9], [-9.31, 0.11, 39.35], [-7.9, 1.35, 37.8], [-9.31, 0.15, 34.77], [-9.65, 1.93, 33.22], [-9.29, 0.16, 31.66], [-8.26, 3.05, 53.24], [-8.61, 4.83, 51.69], [-8.26, 3.05, 50.15], [-6.48, 2.61, 47.12], [-6.83, 4.39, 45.57], [-6.48, 2.61, 44.02], [-6.83, 4.37, 40.9], [-8.25, 3.13, 39.35], [-6.83, 4.37, 37.8], [-8.24, 3.18, 34.78], [-8.59, 4.96, 33.23], [-8.24, 3.19, 31.68]], "relaxed_positions_A": [[-1.55, 1.82, 7.24], [-6.28, 4.05, 8.0], [-0.43, 8.14, 8.04], [-1.75, 6.2, 7.41], [-4.4, 8.08, 9.56], [-2.91, 1.93, 9.51], [-2.93, 6.1, 9.57], [-4.37, 4.1, 9.75], [-1.48, 6.02, 11.6], [-5.88, 8.2, 11.74], [-5.87, 4.03, 11.73], [-1.5, 2.05, 11.77], [-4.39, 3.96, 13.7], [-2.93, 6.12, 13.78], [-2.93, 1.97, 13.78], [-4.39, 8.29, 13.87], [-1.46, 1.9, 15.77], [0.0, 4.06, 15.86], [-5.85, 8.22, 15.86], [-1.46, 6.23, 15.95], [-4.39, 8.14, 17.85], [-2.93, 2.0, 17.94], [-2.93, 6.16, 17.94], [-4.39, 4.17, 18.03], [-1.46, 6.08, 19.93], [-5.85, 8.25, 20.02], [0.0, 4.09, 20.02], [-1.46, 2.11, 20.11], [-4.39, 4.02, 22.01], [-2.93, 6.19, 22.09], [-2.93, 2.03, 22.09], [-4.39, 0.04, 22.18], [-1.51, 1.94, 24.12], [-5.87, 4.1, 24.15], [-5.85, 8.29, 24.16], [-1.47, 6.29, 24.27], [-4.38, 8.19, 26.16], [-2.91, 2.05, 26.38], [-2.91, 6.21, 26.3], [-4.38, 4.22, 26.33], [-1.74, 6.11, 28.47], [-6.27, 8.21, 27.95], [-6.28, 4.14, 27.83], [-1.51, 2.21, 28.62], [-7.4, 1.82, 7.24], [-0.42, 4.05, 8.0], [-6.29, 8.14, 8.04], [-7.6, 6.2, 7.41], [-10.25, 8.08, 9.56], [-8.76, 1.93, 9.51], [-8.78, 6.1, 9.57], [-10.23, 4.1, 9.75], [-7.33, 6.02, 11.6], [-0.02, 8.2, 11.74], [-0.01, 4.03, 11.73], [-7.36, 2.05, 11.77], [-10.25, 3.96, 13.7], [-8.78, 6.12, 13.78], [-8.78, 1.97, 13.78], [-10.25, 8.29, 13.87], [-7.32, 1.9, 15.77], [-5.85, 4.06, 15.86], [0.0, 8.22, 15.86], [-7.32, 6.23, 15.95], [-10.25, 8.14, 17.85], [-8.78, 2.0, 17.94], [-8.78, 6.16, 17.94], [-10.25, 4.17, 18.03], [-7.32, 6.08, 19.93], [0.0, 8.25, 20.02], [-5.85, 4.09, 20.02], [-7.32, 2.11, 20.11], [-10.25, 4.02, 22.01], [-8.78, 6.19, 22.09], [-8.78, 2.03, 22.09], [-10.25, 0.04, 22.18], [-7.35, 1.94, 24.11], [-0.03, 4.1, 24.14], [-0.01, 8.28, 24.15], [-7.31, 6.29, 24.26], [-10.24, 8.19, 26.15], [-8.76, 2.04, 26.35], [-8.77, 6.21, 26.27], [-10.22, 4.22, 26.29], [-7.64, 6.06, 28.45], [-0.4, 8.27, 27.96], [-0.39, 4.2, 27.81], [-7.41, 2.14, 28.61], [-10.41, 5.29, 53.3], [-10.76, 7.07, 51.75], [-10.41, 5.29, 50.2], [-8.62, 4.85, 47.17], [-8.97, 6.63, 45.62], [-8.62, 4.85, 44.07], [-8.98, 6.62, 40.96], [-10.39, 5.37, 39.41], [-8.98, 6.61, 37.86], [-10.38, 5.45, 34.78], [-10.72, 7.22, 33.22], [-10.36, 5.44, 31.68], [-0.83, 7.56, 53.3], [-1.18, 1.03, 51.75], [-0.83, 7.56, 50.2], [-10.75, 7.12, 47.17], [-11.1, 0.59, 45.62], [-10.75, 7.12, 44.07], [-11.11, 0.57, 40.96], [-0.81, 7.64, 39.41], [-11.11, 0.57, 37.86], [-0.79, 7.71, 34.77], [-1.14, 1.18, 33.23], [-0.78, 7.71, 31.67], [-11.47, 2.27, 53.3], [-0.11, 4.05, 51.75], [-11.47, 2.27, 50.2], [-9.69, 1.83, 47.17], [-10.04, 3.61, 45.62], [-9.69, 1.83, 44.07], [-10.04, 3.59, 40.96], [-11.46, 2.35, 39.41], [-10.04, 3.59, 37.86], [-11.43, 2.42, 34.77], [-0.07, 4.2, 33.23], [-11.42, 2.42, 31.68], [-4.02, 6.8, 53.3], [-4.37, 0.27, 51.75], [-4.02, 6.8, 50.2], [-2.24, 6.36, 47.17], [-2.59, 8.14, 45.62], [-2.24, 6.36, 44.07], [-2.59, 8.13, 40.96], [-4.01, 6.88, 39.41], [-2.59, 8.13, 37.86], [-3.97, 6.94, 34.78], [-4.33, 0.42, 33.25], [-3.99, 6.95, 31.68], [-2.95, 1.52, 53.3], [-3.31, 3.29, 51.75], [-2.96, 1.52, 50.2], [-1.17, 1.08, 47.17], [-1.52, 2.85, 45.62], [-1.17, 1.07, 44.07], [-1.53, 2.84, 40.96], [-2.94, 1.6, 39.41], [-1.53, 2.84, 37.86], [-2.91, 1.66, 34.78], [-3.27, 3.44, 33.23], [-2.93, 1.65, 31.69], [-1.89, 4.54, 53.3], [-2.24, 6.32, 51.75], [-1.89, 4.54, 50.2], [-0.11, 4.1, 47.17], [-0.46, 5.88, 45.62], [-0.11, 4.1, 44.07], [-0.46, 5.86, 40.96], [-1.88, 4.62, 39.41], [-0.46, 5.86, 37.86], [-1.85, 4.68, 34.77], [-2.2, 6.46, 33.22], [-1.85, 4.67, 31.68], [-7.21, 6.05, 53.3], [-7.56, 7.83, 51.75], [-7.21, 6.05, 50.2], [-5.43, 5.61, 47.17], [-5.78, 7.39, 45.62], [-5.43, 5.61, 44.07], [-5.78, 7.37, 40.96], [-7.2, 6.13, 39.41], [-5.79, 7.37, 37.86], [-7.17, 6.2, 34.8], [-7.52, 7.98, 33.24], [-7.17, 6.2, 31.72], [-6.15, 0.76, 53.3], [-6.5, 2.54, 51.75], [-6.15, 0.76, 50.2], [-4.36, 0.32, 47.17], [-4.72, 2.1, 45.62], [-4.37, 0.32, 44.07], [-4.72, 2.08, 40.96], [-6.14, 0.84, 39.41], [-4.72, 2.08, 37.86], [-6.11, 0.91, 34.79], [-6.46, 2.69, 33.23], [-6.1, 0.9, 31.69], [-5.08, 3.78, 53.3], [-5.44, 5.56, 51.75], [-5.08, 3.78, 50.2], [-3.3, 3.34, 47.17], [-3.65, 5.12, 45.62], [-3.3, 3.34, 44.07], [-3.65, 5.11, 40.96], [-5.07, 3.86, 39.41], [-3.66, 5.1, 37.86], [-5.04, 3.92, 34.78], [-5.39, 5.71, 33.25], [-5.05, 3.93, 31.68], [-9.34, 0.0, 53.3], [-9.69, 1.78, 51.75], [-9.34, 0.0, 50.2], [-7.56, 7.88, 47.17], [-7.91, 1.34, 45.62], [-7.56, 7.87, 44.07], [-7.91, 1.33, 40.96], [-9.33, 0.08, 39.41], [-7.91, 1.33, 37.86], [-9.31, 0.15, 34.78], [-9.65, 1.94, 33.24], [-9.3, 0.16, 31.68], [-8.28, 3.03, 53.3], [-8.63, 4.81, 51.75], [-8.28, 3.03, 50.2], [-6.49, 2.59, 47.17], [-6.85, 4.37, 45.62], [-6.5, 2.59, 44.07], [-6.85, 4.35, 40.96], [-8.26, 3.11, 39.41], [-6.85, 4.35, 37.86], [-8.24, 3.17, 34.79], [-8.59, 4.96, 33.25], [-8.24, 3.19, 31.7]], "largest_force_eV_per_A": 0.03}, "run_times": ["structure search with the learned potential PET-MAD and D3 (220 atoms): 273 s on 16 vCPUs (AMD EPYC).", "r²SCAN+rVV10 potentials and edges of a bulk crystal in our DFT code, 2 runs (3 to 4 atoms): 4 to 9 s each on 16 vCPUs (AMD EPYC).", "HSE06 band edges of a bulk crystal in our DFT code, 2 runs (3 to 4 atoms): 7 to 17 s each on 16 vCPUs (AMD EPYC).", "r²SCAN+rVV10 relaxation of a slab in our DFT code, 3 runs (88 to 220 atoms): 38 to 272 s each on 16 vCPUs (AMD EPYC).", "r²SCAN+rVV10 single point of a slab in our DFT code, 3 runs (88 to 220 atoms): 62 to 686 s each on 16 vCPUs (AMD EPYC, Intel Xeon)."]}